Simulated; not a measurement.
{"series": "Adsorption of the compounds MH4 on β-Si₃N₄(0001) with 6.0 NH₂ and 6.0 NH per nm²", "what_changes": "the central atom M", "about": "These values are gathered from the members' own records, and the series may have further members that aren't given here. A pair of members is compared in the methods that have both. The methods disagree on it if two put it in opposite orders, each by more than any stated margin, and it's otherwise too close to tell if one is within that margin. Signs are counted likewise. A percentage is null where the mean size is within the margin. Agreement between methods doesn't show that they're right.", "quantities": [{"quantity": "adsorption energy, in eV", "methods_and_checks": ["Plane-wave PAW DFT, with one adsorbate in a periodic slab's cell. A learned potential proposed the poses, r²SCAN+rVV10 relaxed the best, and the other functionals took its lowest structure, which they relaxed again on metals and left as it was elsewhere, so another form may be lower in them. Each value is for the lowest structure found in which the adsorbate stays whole, counted from the clean slab and the free adsorbate, and is negative for binding. A member that reacted in every start, or in effect in its lowest structure, is missing. Reactions weren't searched for and no barrier was calculated, so a member with no remark on a lower product may be only metastable too. Members can also differ in their cell, as each one's coverage shows, and unlike surfaces in their slab's thickness and in how fully they're ended."], "members": [{"member": "CH4", "note": "0.7 per nm²; no bond to the surface; its class is unchecked against measurements", "r²SCAN+rVV10": -0.15, "rev-vdW-DF2": -0.12, "RPBE-D3": -0.15, "HSE06-D3": -0.16, "ωB97M-V": -0.15}, {"member": "SiH4", "note": "0.7 per nm²; no bond to the surface; its class is unchecked against measurements", "r²SCAN+rVV10": -0.23, "rev-vdW-DF2": -0.18, "RPBE-D3": -0.23, "HSE06-D3": -0.29, "ωB97M-V": -0.27}, {"member": "GeH4", "note": "0.7 per nm²; no bond to the surface; its class is unchecked against measurements", "r²SCAN+rVV10": -0.23, "rev-vdW-DF2": -0.18, "RPBE-D3": -0.23, "HSE06-D3": -0.29, "ωB97M-V": -0.26}], "agreement": {"margin": 0.05, "all methods": {"on_each_member's_sign": {"agree": 3, "disagree": 0}, "on_each_pair's_order": {"agree": 2, "disagree": 0, "too_close_to_tell": 1}}, "rev-vdW-DF2 against r²SCAN+rVV10": {"on_each_member's_sign": {"agree": 3, "disagree": 0}, "on_each_pair's_order": {"agree": 2, "disagree": 0, "too_close_to_tell": 1}, "mean_difference": 0.0433, "mean_absolute_difference_as_percent_of_the_mean_size": 21.3, "mean_absolute_difference_in_changes_between_members_as_percent_of_their_mean_size": 25.0}, "RPBE-D3 against r²SCAN+rVV10": {"on_each_member's_sign": {"agree": 3, "disagree": 0}, "on_each_pair's_order": {"agree": 2, "disagree": 0, "too_close_to_tell": 1}, "mean_difference": 0.0, "mean_absolute_difference_as_percent_of_the_mean_size": 0.0, "mean_absolute_difference_in_changes_between_members_as_percent_of_their_mean_size": 0.0}, "HSE06-D3 against r²SCAN+rVV10": {"on_each_member's_sign": {"agree": 3, "disagree": 0}, "on_each_pair's_order": {"agree": 2, "disagree": 0, "too_close_to_tell": 1}, "mean_difference": -0.0433, "mean_absolute_difference_as_percent_of_the_mean_size": 21.3, "mean_absolute_difference_in_changes_between_members_as_percent_of_their_mean_size": 62.5}, "ωB97M-V against r²SCAN+rVV10": {"on_each_member's_sign": {"agree": 3, "disagree": 0}, "on_each_pair's_order": {"agree": 2, "disagree": 0, "too_close_to_tell": 1}, "mean_difference": -0.0233, "mean_absolute_difference_as_percent_of_the_mean_size": 11.5, "mean_absolute_difference_in_changes_between_members_as_percent_of_their_mean_size": 50.0}}}]}